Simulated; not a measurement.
{"material": "Pnma Sb₂S₃(100) on Pnma LaCrO₃(100)", "family": "junctions of semiconductors and insulators", "design": {"substrate": "LaCrO3", "film": "Sb2S3", "fit": 1}, "method": "One abrupt interface between two stoichiometric slabs in vacuum, at 0 K, with the film strained to the substrate. Indices are on the axes of each space group's standard setting. Each crystal was relaxed beforehand in r²SCAN+rVV10 in VASP. The learned potential PET-MAD ranked its faces and endings, and with D3 chose the arrangement, and but for magnetic metals and some other magnets set the film's thinning and inner displacements and each slab's far face, which DFT holds as they are. r²SCAN+rVV10 in our DFT code (PAW, 480 eV, dipole correction) relaxed up to 6 Å on each side of the interface, and the same atoms of each slab alone, for up to three pairs of endings. The values are those of the pair with the highest work of separation less the cost of its two cuts, which is the potential's less what the bare slabs gain in DFT. Band edges are those of the unstrained bulk crystals in HSE06, plus any spin–orbit shift from r²SCAN in VASP, lined up by the atoms' potentials in each slab's middle, and followed to the interface along any field there.", "check_against_measurements": {"summary": "The valence offsets were compared with published measurements on 103 pairs, whatever face was measured, and the conduction offsets on 40, many of them derived from measured gaps. They were 0.91 and 0.93 eV off (root mean square). Half of the valence offsets were within 0.38 eV, but 19 missed by over 1 eV, and the worst by 3.9 eV. Sorted afterwards, those with a face that is said to be made neutral by a partly filled plane, or with a warning of a field, did no better than predicting no change, and those with a gap of over 6 eV were about 1.2 eV off. The work and the dipole are unchecked. About a fifth of the library was added after this comparison: most of its magnets, ordered alloys and semimetals, every crystal of over 24 atoms, and those with Pr, Nd or a noble gas.", "properties": {"valence offset": {"bar": "missed, with a mean error in a change of 0.92 eV, against a bar of 0.35 and 1.76 for predicting no change", "least_change_taken_as_resolved": "0.95 eV"}, "conduction offset": {"bar": "missed, with a mean error in a change of 0.70 eV, against a bar of 0.35 and 1.42 for predicting no change", "least_change_taken_as_resolved": "0.95 eV"}}}, "warnings": ["HSE06 can miss a magnet's gap by over 1 eV. It makes those of iron(III)'s and chromium(III)'s oxides too wide, and those of manganese(II)'s compounds too narrow.", "Nothing tests how far the two crystals would react in time, or whether this interface could be grown. Other faces, endings or oxygen contents can give very different values."], "caution": "Some of these results are doubtful; see the notes after them.", "substrate": {"formula": "LaCrO3", "space_group": "Pnma", "lattice_lengths_A": [5.47, 7.74, 5.513], "face": "(100)", "cells_in_the_ending": 1, "outer_planes_before_relaxing": "O₂, La₂Cr₂O₂ at 1.2 Å, O₄ at 2.6 Å (the cut goes through a plane of O₄, and leaves it partly filled, with O₂)", "on_the_relaxed_bare_face": "each element's outermost atom lies at a depth of 0.0 Å for O, 0.9 Å for La and 1.0 Å for Cr", "space_group_note": "The group is that without the spins. The cell was relaxed in a magnetic order of lower symmetry.", "hse06_gap_eV": 4.41, "r2scan_rvv10_gap_without_spin_orbit_coupling_eV": 2.45, "spin_orbit_coupling_included": false, "bare_ionisation_energy_eV": 6.34, "bare_electron_affinity_eV": 1.93}, "film": {"formula": "Sb2S3", "space_group": "Pnma", "lattice_lengths_A": [11.443, 3.839, 11.22], "face": "(100)", "cells_in_the_ending": 1, "outer_planes_before_relaxing": "S, SbS at 0.8 Å, SbS at 1.9 Å, SbS at 2.8 Å", "on_the_relaxed_bare_face": "each element's outermost atom lies at a depth of 0.0 Å for S and 0.7 Å for Sb", "note": "The lattice lengths are the unstrained crystal's, and the bare levels the strained film's.", "hse06_gap_eV": 1.78, "r2scan_rvv10_gap_without_spin_orbit_coupling_eV": 1.47, "spin_orbit_coupling_included": true, "bare_ionisation_energy_eV": 5.77, "bare_electron_affinity_eV": 3.99}, "fit": "2 cells of Sb₂S₃(100) on 2 of LaCrO₃(100), with [010] along [010], in 85.3 Å² and 220 atoms; the film is strained by +0.8% and −1.7% in the plane and +0.4% along its normal", "values": {"valence_offset_eV": 0.71, "conduction_offset_eV": -1.91, "work_of_separation_J_per_m2": 0.76, "shortest_distance_across_A": 2.14, "interface_dipole_eV": 0.14, "alignment": "straddling (type I), with the lower conduction edge in Sb₂S₃ and the higher valence edge in Sb₂S₃"}, "standard_errors": {}, "definitions": {"valence_offset_eV": "The film's valence edge less the substrate's.", "conduction_offset_eV": "The film's conduction edge less the substrate's.", "work_of_separation_J_per_m2": "The energy to part the interface into two relaxed slabs, with the film still strained.", "shortest_distance_across_A": "The shortest distance between an atom of the substrate and one of the film.", "interface_dipole_eV": "How far joining raises the film's levels against the substrate's, from where a common vacuum level puts them."}, "search": ["the learned potential PET-MAD, with D3's dispersion, relaxed 48 placings of 2 pairs of endings, and has a work of separation of 0.73 J/m² for this one", "LaCrO₃ ends, before relaxing and in one cell of its face, in O₂, La₂Cr₂O₂ at 1.2 Å, O₄ at 2.6 Å (the cut goes through a plane of O₄, and leaves it partly filled, with O₂)", "Sb₂S₃ ends, before relaxing and in one cell of its face, in S, SbS at 0.8 Å, SbS at 1.9 Å, SbS at 2.8 Å", "the potential has no spin, and was given Ga in place of Cr"], "other_endings": ["in the same DFT with LaCrO₃ ending in O₂, La₂Cr₂O₂ at 1.5 Å, O₄ at 2.9 Å (the cut goes through a plane of O₄, and leaves it partly filled, with O₂), which ranks 0.25 J/m² behind: valence offset +0.71 eV, conduction offset −1.92 eV, dipole +0.02 eV and work of separation 0.54 J/m², with a bare ionisation energy of 6.46 eV for LaCrO₃ and Sb–O nearest across (its joined cell's furthest atom, of O, moved 0.92 Å)"], "bonding": "shortest distance across 2.14 Å (Sb–O, the film's atom first); contacts within 1.17 times their covalent radii and 0.7 Å of both atoms' shortest: Sb–O 1.2 per nm² at 2.14 Å, S–Cr 2.3 per nm² at 2.54–2.55 Å, S–La 3.5 per nm² at 3.10–3.38 Å", "magnetism": ["bulk LaCrO₃ is antiferromagnetic, with 2.7 µB on Cr, which came lowest from 4 collinear starts in VASP's r²SCAN before it was relaxed, by 28 meV for each magnetic atom; longer and non-collinear orders weren't tried, and the real crystal's may differ", "in our DFT code's spheres, which differ from VASP's, its magnetic atoms nearest the interface have 2.2 to 2.3 µB on Cr, against 2.2 µB on Cr at the bare face; inside the slab they have 2.3 µB on Cr", "LaCrO₃'s cells are counted as magnetic ones, and its slab's moments needn't cancel", "LaCrO₃'s edges leave out spin–orbit coupling", "with spins started as in the bulk, the joined cell has 0.0 µB, and its parts 0.0"], "moments_of_the_structures_atoms_bohr_magnetons": [-0.04, 0.04, -0.0, 0.0, 2.24, -2.24, 0.0, -0.0, -0.01, 0.0, 0.0, -0.0, 0.0, 0.0, -2.3, 2.3, -0.0, 0.0, 0.0, -0.0, -0.01, 0.01, -0.0, -0.0, 2.32, -2.32, 0.0, -0.0, -0.0, 0.0, 0.0, -0.0, -0.0, 0.0, -2.32, 2.32, 0.0, 0.0, 0.0, -0.0, -0.0, 0.0, -0.0, 0.0, 2.31, -2.31, -0.0, 0.0, -0.0, -0.0, 0.0, -0.0, -0.0, -0.0, -2.29, 2.3, -0.0, -0.0, -0.0, -0.01, 0.0, -0.0, 0.0, -0.0, 2.29, -2.28, 0.0, 0.0, 0.0, 0.02, -0.04, 0.04, -0.0, 0.0, 2.24, -2.24, 0.0, -0.0, -0.01, 0.0, 0.0, -0.0, 0.0, 0.0, -2.3, 2.3, -0.0, 0.0, 0.0, -0.0, -0.01, 0.01, -0.0, -0.0, 2.32, -2.32, 0.0, -0.0, -0.0, 0.0, 0.0, -0.0, 0.0, 0.0, -2.32, 2.32, 0.0, -0.0, 0.0, -0.0, -0.0, 0.0, 0.0, -0.0, 2.32, -2.32, -0.0, 0.0, -0.01, 0.01, 0.0, -0.0, 0.0, 0.0, -2.31, 2.31, 0.0, -0.0, -0.0, 0.0, -0.01, -0.0, -0.0, 0.0, 2.18, -2.19, -0.01, -0.0, -0.03, 0.03, 0.0, 0.0, 0.0, -0.0, 0.0, -0.0, -0.0, -0.0, 0.0, -0.0, 0.0, 0.0, -0.0, -0.0, -0.0, -0.0, -0.0, -0.0, -0.0, -0.0, -0.0, 0.0, -0.0, 0.0, 0.0, -0.0, -0.0, -0.0, -0.0, -0.0, -0.0, 0.0, -0.0, -0.0, 0.0, -0.0, 0.0, 0.0, 0.0, -0.01, -0.0, 0.0, 0.0, -0.0, -0.0, 0.0, -0.0, -0.0, 0.0, 0.0, 0.0, -0.0, 0.0, 0.0, -0.0, 0.0, -0.0, -0.0, 0.0, 0.0, -0.0, -0.0, 0.0, -0.0, -0.0, 0.0, -0.0, 0.0, -0.0, 0.0, 0.0, 0.0, 0.0, 0.0, -0.0, 0.0, -0.0, 0.0, -0.0, 0.02], "structure": {"cell_A": [[0.0, 7.74, 0.0], [-11.026, 0.0, 0.0], [0.0, 0.0, 56.0]], "symbols": "O O La O Cr Cr O La O O O O La O Cr Cr O La O O O O La O Cr Cr O La O O O O La O Cr Cr O La O O O O La O Cr Cr O La O O O O La O Cr Cr O La O O O O La O Cr Cr O La O O O O La O Cr Cr O La O O O O La O Cr Cr O La O O O O La O Cr Cr O La O O O O La O Cr Cr O La O O O O La O Cr Cr O La O O O O La O Cr Cr O La O O O O La O Cr Cr O La O O S Sb S S Sb Sb S S Sb S S Sb S S Sb Sb S S Sb S S Sb S S Sb Sb S S Sb S S Sb S S Sb Sb S S Sb S S Sb S S Sb Sb S S Sb S S Sb S S Sb Sb S S Sb S S Sb S S Sb Sb S S Sb S S Sb S S Sb Sb S S Sb S", "substrate_atoms": 140, "positions_from_the_learned_potential_A": [[-1.73, 0.08, 7.09], [-1.73, 3.79, 7.09], [-2.6, 5.81, 7.95], [-5.1, 1.94, 7.92], [-5.65, 3.8, 8.12], [-5.65, 0.08, 8.13], [-0.14, 5.8, 8.11], [-2.7, 1.94, 8.15], [-3.98, 7.53, 9.2], [-3.98, 4.08, 9.21], [-1.17, 0.26, 9.72], [-1.17, 3.6, 9.72], [-5.42, 5.8, 10.65], [-3.11, 1.93, 10.81], [-2.75, 3.86, 10.81], [-2.75, 0.01, 10.81], [-2.4, 5.8, 10.79], [-11.03, 1.93, 11.0], [-4.25, 7.45, 12.07], [-4.25, 4.16, 12.07], [-1.51, 0.29, 12.35], [-1.51, 3.58, 12.35], [-2.78, 5.8, 13.47], [-5.13, 1.94, 13.54], [-5.51, 3.87, 13.58], [-5.51, 0.0, 13.58], [-0.38, 5.8, 13.63], [-2.73, 1.94, 13.7], [-4.0, 7.45, 14.82], [-4.0, 4.16, 14.82], [-1.25, 0.29, 15.08], [-1.25, 3.58, 15.08], [-5.49, 5.8, 16.21], [-3.14, 1.94, 16.28], [-2.76, 3.87, 16.32], [-2.76, 0.0, 16.32], [-2.37, 5.8, 16.36], [-0.03, 1.94, 16.43], [-4.27, 7.45, 17.56], [-4.27, 4.16, 17.56], [-1.51, 0.29, 17.82], [-1.51, 3.58, 17.82], [-2.78, 5.8, 18.94], [-5.13, 1.94, 19.01], [-5.51, 3.87, 19.05], [-5.51, 0.0, 19.05], [-0.38, 5.8, 19.1], [-2.73, 1.94, 19.17], [-3.98, 7.48, 20.26], [-3.96, 4.12, 20.24], [-1.24, 0.28, 20.58], [-1.24, 3.58, 20.58], [-5.53, 5.81, 21.67], [-3.1, 1.93, 21.85], [-2.78, 3.86, 21.77], [-2.77, 7.74, 21.78], [-2.41, 5.8, 21.79], [-0.01, 1.94, 21.94], [-4.31, 7.5, 22.97], [-4.36, 4.1, 22.9], [-1.57, 0.18, 23.43], [-1.59, 3.66, 23.41], [-2.8, 5.75, 24.31], [-5.19, 1.91, 24.48], [-5.42, 3.92, 24.54], [-5.45, 7.71, 24.52], [-0.44, 5.8, 24.59], [-2.81, 1.93, 24.57], [-3.83, 7.5, 25.69], [-3.76, 3.96, 25.54], [-7.24, 0.08, 7.09], [-7.25, 3.79, 7.09], [-8.11, 5.81, 7.95], [-10.61, 1.94, 7.92], [-0.14, 3.8, 8.12], [-0.14, 0.08, 8.13], [-5.66, 5.8, 8.11], [-8.21, 1.94, 8.15], [-9.49, 7.53, 9.2], [-9.49, 4.08, 9.21], [-6.68, 0.26, 9.72], [-6.68, 3.6, 9.72], [-10.94, 5.8, 10.65], [-8.62, 1.93, 10.81], [-8.27, 3.86, 10.81], [-8.27, 0.01, 10.81], [-7.92, 5.8, 10.79], [-5.51, 1.93, 11.0], [-9.76, 7.45, 12.07], [-9.76, 4.16, 12.07], [-7.02, 0.29, 12.35], [-7.02, 3.58, 12.35], [-8.3, 5.8, 13.47], [-10.64, 1.94, 13.54], [0.0, 3.87, 13.58], [0.0, 0.0, 13.58], [-5.9, 5.8, 13.63], [-8.24, 1.94, 13.7], [-9.52, 7.45, 14.82], [-9.52, 4.16, 14.82], [-6.76, 0.29, 15.08], [-6.76, 3.58, 15.08], [-11.0, 5.8, 16.21], [-8.65, 1.94, 16.28], [-8.27, 3.87, 16.32], [-8.27, 0.0, 16.32], [-7.89, 5.8, 16.36], [-5.54, 1.94, 16.43], [-9.78, 7.45, 17.56], [-9.78, 4.16, 17.56], [-7.02, 0.29, 17.82], [-7.02, 3.58, 17.82], [-8.3, 5.8, 18.94], [-10.64, 1.94, 19.01], [0.0, 3.87, 19.05], [0.0, 0.0, 19.05], [-5.9, 5.8, 19.1], [-8.24, 1.94, 19.17], [-9.48, 7.46, 20.25], [-9.48, 4.15, 20.25], [-6.74, 0.24, 20.61], [-6.74, 3.64, 20.61], [-11.0, 5.8, 21.61], [-8.59, 1.94, 21.7], [-8.26, 3.87, 21.86], [-8.27, 0.0, 21.86], [-7.93, 5.81, 21.93], [-5.63, 1.94, 21.99], [-9.9, 7.52, 22.85], [-9.9, 4.08, 22.86], [-7.09, 0.3, 23.47], [-7.08, 3.58, 23.48], [-8.3, 5.82, 24.61], [-10.97, 1.95, 24.53], [-10.92, 3.93, 24.45], [-10.92, 7.68, 24.45], [-5.84, 5.82, 24.51], [-8.39, 1.96, 25.02], [-9.41, 7.65, 25.51], [-9.41, 3.99, 25.52], [-0.95, 2.04, 48.91], [-10.35, 3.98, 48.23], [-3.77, 3.97, 48.14], [-8.48, 2.04, 47.06], [-2.68, 2.04, 46.94], [-6.37, 3.98, 46.23], [-0.21, 3.97, 45.95], [-5.03, 2.04, 45.18], [-9.53, 2.04, 44.84], [-7.77, 3.97, 44.16], [-2.31, 2.05, 43.16], [-4.03, 4.0, 42.51], [-10.6, 3.98, 42.23], [-5.79, 2.04, 41.37], [-0.8, 2.05, 41.11], [-8.02, 3.99, 40.5], [-3.04, 3.99, 40.24], [-9.26, 2.06, 39.38], [-4.79, 2.03, 39.1], [-6.52, 3.99, 38.45], [-1.0, 2.05, 37.4], [-10.3, 3.96, 36.77], [-3.73, 4.0, 36.49], [-8.55, 2.05, 35.62], [-2.51, 2.06, 35.36], [-6.32, 3.98, 34.76], [-0.26, 3.98, 34.5], [-5.08, 2.04, 33.64], [-9.55, 2.07, 33.36], [-7.82, 3.98, 32.71], [-2.35, 2.02, 31.68], [-4.17, 4.04, 30.97], [-10.59, 3.98, 30.66], [-5.76, 2.08, 29.86], [-1.01, 2.12, 29.65], [-8.31, 3.94, 29.07], [-2.99, 3.97, 28.77], [-9.38, 1.97, 27.9], [-4.84, 2.3, 27.57], [-6.62, 3.87, 26.9], [-0.95, 5.91, 48.91], [-10.35, 0.11, 48.23], [-3.77, 0.1, 48.14], [-8.48, 5.91, 47.06], [-2.68, 5.91, 46.94], [-6.37, 0.11, 46.23], [-0.21, 0.1, 45.95], [-5.03, 5.91, 45.18], [-9.53, 5.91, 44.84], [-7.77, 0.1, 44.16], [-2.31, 5.92, 43.16], [-4.03, 0.13, 42.51], [-10.6, 0.11, 42.23], [-5.79, 5.91, 41.37], [-0.8, 5.92, 41.11], [-8.02, 0.12, 40.5], [-3.04, 0.12, 40.24], [-9.26, 5.93, 39.38], [-4.79, 5.9, 39.1], [-6.52, 0.12, 38.45], [-1.0, 5.92, 37.4], [-10.3, 0.09, 36.77], [-3.73, 0.13, 36.49], [-8.55, 5.92, 35.62], [-2.51, 5.93, 35.36], [-6.32, 0.11, 34.76], [-0.26, 0.11, 34.5], [-5.08, 5.91, 33.64], [-9.55, 5.94, 33.36], [-7.82, 0.11, 32.71], [-2.33, 5.93, 31.65], [-4.21, 0.07, 30.97], [-10.58, 0.06, 30.68], [-5.73, 5.94, 29.85], [-0.95, 5.93, 29.61], [-8.38, 0.04, 29.18], [-3.05, 0.1, 28.73], [-9.28, 5.88, 27.82], [-4.63, 6.31, 27.37], [-6.53, 0.19, 26.97]], "relaxed_positions_A": [[-1.73, 0.08, 7.09], [-1.73, 3.79, 7.09], [-2.6, 5.81, 7.95], [-5.1, 1.94, 7.92], [-5.65, 3.8, 8.12], [-5.65, 0.08, 8.13], [-0.14, 5.8, 8.11], [-2.7, 1.94, 8.15], [-3.98, 7.53, 9.2], [-3.98, 4.08, 9.21], [-1.17, 0.26, 9.72], [-1.17, 3.6, 9.72], [-5.42, 5.8, 10.65], [-3.11, 1.93, 10.81], [-2.75, 3.86, 10.81], [-2.75, 0.01, 10.81], [-2.4, 5.8, 10.79], [-11.03, 1.93, 11.0], [-4.25, 7.45, 12.07], [-4.25, 4.16, 12.07], [-1.51, 0.29, 12.35], [-1.51, 3.58, 12.35], [-2.78, 5.8, 13.47], [-5.13, 1.94, 13.54], [-5.51, 3.87, 13.58], [-5.51, 0.0, 13.58], [-0.38, 5.8, 13.63], [-2.73, 1.94, 13.7], [-4.0, 7.45, 14.82], [-4.0, 4.16, 14.82], [-1.25, 0.29, 15.08], [-1.25, 3.58, 15.08], [-5.49, 5.8, 16.21], [-3.14, 1.94, 16.28], [-2.76, 3.87, 16.32], [-2.76, 0.0, 16.32], [-2.37, 5.8, 16.36], [-0.03, 1.94, 16.43], [-4.27, 7.45, 17.56], [-4.27, 4.16, 17.56], [-1.51, 0.29, 17.82], [-1.51, 3.58, 17.82], [-2.78, 5.8, 18.94], [-5.13, 1.94, 19.01], [-5.51, 3.87, 19.05], [-5.51, 0.0, 19.05], [-0.38, 5.8, 19.1], [-2.73, 1.94, 19.17], [-3.99, 7.48, 20.26], [-3.98, 4.12, 20.24], [-1.25, 0.28, 20.57], [-1.25, 3.59, 20.56], [-5.55, 5.81, 21.67], [-3.13, 1.93, 21.81], [-2.78, 3.86, 21.76], [-2.78, 7.74, 21.78], [-2.44, 5.8, 21.77], [-0.01, 1.93, 21.91], [-4.33, 7.52, 22.97], [-4.36, 4.09, 22.91], [-1.59, 0.2, 23.36], [-1.59, 3.65, 23.34], [-2.74, 5.75, 24.25], [-5.19, 1.93, 24.47], [-5.41, 3.91, 24.53], [-5.45, 7.72, 24.53], [-0.31, 5.81, 24.52], [-2.83, 1.94, 24.48], [-3.77, 7.48, 25.67], [-3.7, 3.99, 25.5], [-7.24, 0.08, 7.09], [-7.25, 3.79, 7.09], [-8.11, 5.81, 7.95], [-10.61, 1.94, 7.92], [-0.14, 3.8, 8.12], [-0.14, 0.08, 8.13], [-5.66, 5.8, 8.11], [-8.21, 1.94, 8.15], [-9.49, 7.53, 9.2], [-9.49, 4.08, 9.21], [-6.68, 0.26, 9.72], [-6.68, 3.6, 9.72], [-10.94, 5.8, 10.65], [-8.62, 1.93, 10.81], [-8.27, 3.86, 10.81], [-8.27, 0.01, 10.81], [-7.92, 5.8, 10.79], [-5.51, 1.93, 11.0], [-9.76, 7.45, 12.07], [-9.76, 4.16, 12.07], [-7.02, 0.29, 12.35], [-7.02, 3.58, 12.35], [-8.3, 5.8, 13.47], [-10.64, 1.94, 13.54], [0.0, 3.87, 13.58], [0.0, 0.0, 13.58], [-5.9, 5.8, 13.63], [-8.24, 1.94, 13.7], [-9.52, 7.45, 14.82], [-9.52, 4.16, 14.82], [-6.76, 0.29, 15.08], [-6.76, 3.58, 15.08], [-11.0, 5.8, 16.21], [-8.65, 1.94, 16.28], [-8.27, 3.87, 16.32], [-8.27, 0.0, 16.32], [-7.89, 5.8, 16.36], [-5.54, 1.94, 16.43], [-9.78, 7.45, 17.56], [-9.78, 4.16, 17.56], [-7.02, 0.29, 17.82], [-7.02, 3.58, 17.82], [-8.3, 5.8, 18.94], [-10.64, 1.94, 19.01], [0.0, 3.87, 19.05], [0.0, 0.0, 19.05], [-5.9, 5.8, 19.1], [-8.24, 1.94, 19.17], [-9.48, 7.47, 20.27], [-9.49, 4.15, 20.27], [-6.75, 0.23, 20.59], [-6.74, 3.64, 20.6], [-11.02, 5.81, 21.62], [-8.6, 1.94, 21.71], [-8.28, 3.87, 21.83], [-8.28, 0.01, 21.83], [-7.96, 5.81, 21.92], [-5.64, 1.94, 21.97], [-9.92, 7.54, 22.86], [-9.92, 4.07, 22.87], [-7.07, 0.28, 23.41], [-7.08, 3.6, 23.42], [-8.27, 5.81, 24.54], [-10.84, 1.94, 24.47], [-10.9, 3.91, 24.44], [-10.89, 7.71, 24.44], [-5.77, 5.81, 24.49], [-8.35, 1.96, 24.91], [-9.34, 7.65, 25.46], [-9.37, 4.0, 25.48], [-0.92, 2.05, 48.92], [-10.32, 3.99, 48.24], [-3.75, 3.98, 48.15], [-8.45, 2.05, 47.07], [-2.65, 2.05, 46.95], [-6.34, 3.99, 46.24], [-0.18, 3.98, 45.96], [-5.01, 2.05, 45.19], [-9.5, 2.05, 44.85], [-7.75, 3.99, 44.17], [-2.28, 2.06, 43.17], [-4.01, 4.01, 42.52], [-10.57, 3.99, 42.24], [-5.76, 2.06, 41.38], [-0.78, 2.06, 41.12], [-7.99, 4.01, 40.51], [-3.02, 4.0, 40.25], [-9.23, 2.07, 39.39], [-4.77, 2.05, 39.11], [-6.49, 4.0, 38.46], [-0.98, 2.06, 37.41], [-10.28, 3.97, 36.78], [-3.71, 4.01, 36.5], [-8.52, 2.07, 35.63], [-2.48, 2.07, 35.37], [-6.3, 3.99, 34.77], [-0.24, 3.99, 34.51], [-5.06, 2.05, 33.65], [-9.52, 2.09, 33.37], [-7.8, 4.0, 32.72], [-2.32, 2.0, 31.74], [-4.2, 4.03, 30.96], [-10.53, 3.98, 30.67], [-5.74, 2.06, 29.81], [-1.05, 2.14, 29.7], [-8.34, 3.93, 29.01], [-2.93, 3.93, 28.81], [-9.4, 1.96, 27.83], [-4.82, 2.26, 27.51], [-6.55, 3.86, 26.81], [-0.92, 5.92, 48.92], [-10.32, 0.12, 48.24], [-3.75, 0.11, 48.15], [-8.45, 5.92, 47.07], [-2.65, 5.92, 46.95], [-6.34, 0.12, 46.24], [-0.18, 0.11, 45.96], [-5.01, 5.92, 45.19], [-9.5, 5.92, 44.85], [-7.75, 0.12, 44.17], [-2.28, 5.93, 43.17], [-4.01, 0.14, 42.52], [-10.57, 0.12, 42.24], [-5.76, 5.93, 41.38], [-0.78, 5.93, 41.12], [-7.99, 0.14, 40.51], [-3.02, 0.13, 40.25], [-9.23, 5.94, 39.39], [-4.77, 5.92, 39.11], [-6.49, 0.13, 38.46], [-0.98, 5.93, 37.41], [-10.28, 0.1, 36.78], [-3.71, 0.14, 36.5], [-8.52, 5.94, 35.63], [-2.48, 5.94, 35.37], [-6.3, 0.12, 34.77], [-0.24, 0.12, 34.51], [-5.06, 5.92, 33.65], [-9.52, 5.96, 33.37], [-7.8, 0.13, 32.72], [-2.32, 5.91, 31.68], [-4.21, 0.03, 30.96], [-10.51, 0.03, 30.72], [-5.69, 5.9, 29.84], [-0.92, 5.93, 29.65], [-8.43, 0.02, 29.13], [-3.01, 0.08, 28.76], [-9.31, 5.86, 27.75], [-4.57, 6.31, 27.27], [-6.46, 0.17, 26.85]], "largest_force_eV_per_A": 0.052}, "notes_on_the_results": {"warnings": ["LaCrO₃'s bare levels, and so the dipole, are those of its partly filled plane, and may be far from a real surface's. So may the line-up, where the crystals hardly bond."]}, "run_times": ["structure search with the learned potential PET-MAD and D3 (220 atoms): 539 s on 16 vCPUs (Intel Xeon).", "r²SCAN+rVV10 potentials and edges of a bulk crystal in our DFT code, 2 runs (20 atoms): 6 to 41 s each on 16 vCPUs (AMD EPYC, Intel Xeon).", "HSE06 band edges of a bulk crystal in our DFT code, 2 runs (20 atoms): 18 to 23 s each on 16 vCPUs (AMD EPYC).", "r²SCAN+rVV10 relaxation of a slab in our DFT code, 6 runs (80 to 220 atoms): 52 to 4,273 s each on 16 vCPUs (Intel Xeon).", "r²SCAN+rVV10 single point of a slab in our DFT code, 2 runs (220 atoms): 709 to 803 s each on 60 vCPUs (Intel Xeon).", "r²SCAN+rVV10 single point of a slab in our DFT code, 3 runs (80 to 140 atoms): 62 to 526 s each on 16 vCPUs (Intel Xeon)."]}